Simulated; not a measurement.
{"formula": "La5O4(TeO3)2I3", "space_group": "C2/m", "property": "Bader charges", "method": {"name": "r²SCAN, with Bader's analysis of the density", "program": "our DFT code", "known_error": "In our tests on over 100 crystals, our DFT code's and VASP's mean charges of an element differed by 0.01 e in the median, and by about 0.3 e at most, in perchlorates, where our DFT code's match a calculation with all the electrons."}, "notes": ["Sites are numbered by element in the order of the structure's list, and are given only where an element's atoms differ by 0.05 e or more.", "A Bader charge is not an oxidation state: in a salt it's usually smaller, and in an alloy it also counts how the atoms share the space.", "Our own script averages the atoms' charges, and gives any maximum of the density on a bond between two like atoms of a non-metal or metalloid to those atoms.", "The values leave out spin–orbit coupling.", "The remaining notes are on the crystal's structure and ground state.", "The gap in r²SCAN is typically 20 to 30% too narrow, by our tests.", "With spin–orbit coupling a gap in r²SCAN is usually too narrow, so it needn't be nearer the real one than the gap without."], "structure": {"cell": {"a": 13.186, "b": 5.794, "c": 11.078, "beta": 94.23}, "sites": [["La", "2a", 0, 0, 0], ["La", "4i", 0.2966, 0, 0.097], ["La", "4i", 0.3853, 0, 0.783], ["Te", "4i", 0.0739, 0, 0.7008], ["I", "2d", 0, 0.5, 0.5], ["I", "4i", 0.1899, 0, 0.3715], ["O", "4i", 0.2071, 0, 0.7672], ["O", "8j", 0.0373, 0.2389, 0.8075], ["O", "8j", 0.1485, 0.2525, 0.0542]], "relaxed_in": "r²SCAN", "starting_structure": "a guess, made by putting other elements into another crystal's structure, and relaxing or resizing it with learned potentials"}, "values": {"mean_charges_e": {"La": 2.15, "Te": 2.28, "I": -0.68, "O": -1.33}, "charges_of_unlike_sites_e": {"La1": 2.2, "La2": 2.14, "La3": 2.14, "O1": -1.29, "O2": -1.31, "O3": -1.36}, "mean_basin_volumes_Å3": {"La": 19.3, "Te": 20.2, "I": 45.7, "O": 14.8}}, "ground_state": {"method": "r²SCAN", "program": "our DFT code", "energy_above_hull_meV_per_atom": 0, "magnetic_order": "none"}, "run_times": {"this_property": ["Our DFT code, r²SCAN single point with Bader charges (20 atoms, 108 k-points): 35 s on 16 vCPUs (Intel Xeon)."]}}